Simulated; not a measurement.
{"reaction": "Ru(PhEt)(chd) + F → Ru(cyclo[C(CHCH3)CHCHCHCHCH])(chd) + HF", "what": "Abstraction in the gas: F takes H from C.", "abbreviations": {"PhEt": "ethylbenzene, C8H10", "chd": "1,3-cyclohexadiene, C6H8"}, "about": "One reaction of two uncharged molecules in the gas. The first is a precursor for atomic layer or chemical vapour deposition, a fragment of one or the product of its earlier exchanges, and the other a co-reactant, etchant, by-product or radical that it may meet. Such reactions run where doses overlap, and are only analogues of those on a surface. The reaction was listed by rule, so the same pair may react faster in another way, and its molecules may never have been made. Each is taken as a monomer, though some, such as BH3 and many of Al's, dimerise. Formulas show which atoms are joined, and no multiple bonds.", "method": {"program": "PySCF 2.15.1, in Gaussian basis sets with density fitting. Elements beyond Kr have scalar-relativistic core potentials, and lighter ones no relativity.", "search": "The learned potential OrbMol-v2 searched each molecule's shapes, conformers and spins. It sought the path from random guesses with the bonds half made, and by drawing the free molecules together, and followed each saddle down on both sides. Isomers of one complex are taken to interconvert freely.", "structures": "The lowest few forms of each molecule and the lowest path's saddles were relaxed in ωB97X-D3(BJ), in def2-TZVP with def2-SVP on C and H. So were that path's intermediates, and the reactants' complex and the deepest one where the potential binds them by over 34 kJ/mol, in one whole spin. That functional also gave the harmonic vibrations (by finite differences), the dipoles, the Mayer bond orders and the Hirshfeld charges, whose free atoms are spherical, spin-restricted Hartree–Fock ones.", "energies": "Single points on those structures in def2-TZVPD, with no counterpoise correction. ωB97M-V is the main method, and each molecule has the spin that is lowest in it. Open shells are unrestricted, and so is a singlet saddle, pair's complex or molecule with a partly filled d shell, where ωB97X-D3(BJ) finds that lower. Those states were tested for stability only in that functional, from which the others start. The d⁰ molecules of Cr, Ru and Os were tested too, unless a doubt says otherwise, but are taken as open shells only where all four functionals prefer that by 8 kJ/mol or more, since exact exchange favours it. Other singlet molecules are restricted and untested. r²SCAN has no exact exchange, and usually puts barriers too low. Spin–orbit coupling is left out, but for the levels of free O, OH and halogen atoms, which are from separate first-order PBE0 runs in our DFT code.", "thermal_terms": "Ideal gases at 1 bar, of rigid rotors with unscaled harmonic vibrations, each in one conformer. The entropy of modes under about 100 cm⁻¹ is damped by Grimme's formula. All the methods share these terms.", "rates": "Transition-state theory from the free reactants over each saddle, with Eckart's tunnelling. That is in series with their meeting, as hard spheres 5 Å across, and with the products' parting, by detailed balance with such a meeting (or for a single product, with its falling apart at kT/h). They're forward rates, in the limit of high pressure, with any complex in a steady state. An error of 10 kJ/mol changes one eightfold at 300 °C. The shared entropies' error can be tenfold too, and isn't in the spread."}, "known_errors": ["Against measurements on small molecules, ωB97M-V missed three of our five marks. Its reaction enthalpies are off by 7 kJ/mol on average (8%) in 27 cases with no transition metal, which passed, and by 20 (24%) in 14 with one, which missed. Its 16 rates of abstraction are off threefold on average, which passed. Its 12 other rates are off twentyfold, and their changes between like cases by 106%, which missed. The worst are its only two of transition metals: Ti(NMe2)4 with NH3 is ten million times too slow, for no known reason, and Fe(CO)4 with H2, which changes spin, 20,000 times too fast. Its 20 activation energies are off by 7 kJ/mol (42%), which missed. In that order CCSD(T), which lacks that Ti case, is off by 6%, 16%, elevenfold, eightfold and 21%. Four more cases have no calculated rate. Nearly all the rates are of silanes and germanes, and none is of Mo, W, Ru, Rh or Ir, nor of an exchange between centres, a silylation, an addition to an oxo or a transfer of O.", "In 47 random cases with a rate, most of them small, a separate search from other random starts gave one over ten times higher in 1 (2%), by 300,000 times, and over ten times lower in 2.", "DFT refines only the potential's lowest saddle for a stage, unless that fails. "], "molecules": {"Ru(PhEt)(chd)": {"spin": "singlet", "reacting_bonds": ["C–H 1.10 Å, order 0.94"], "charges_e": ["Ru +0.32", "C -0.07"], "dipole_D": 2.2, "symmetry_number": 1}, "F": {"spin": "doublet", "dipole_D": 0.0, "symmetry_number": 1}, "Ru(cyclo[C(CHCH3)CHCHCHCHCH])(chd)": {"spin": "doublet", "charges_e": ["Ru +0.33"], "dipole_D": 1.77, "symmetry_number": 1}, "HF": {"spin": "singlet", "reacting_bonds": ["F–H 0.93 Å, order 0.97"], "charges_e": ["F -0.22"], "dipole_D": 1.9, "symmetry_number": 1}}, "reaction_enthalpy_at_298_K_kJ_mol": {"ωB97M-V": -182.2, "PW6B95-D3(BJ)": -193.7, "PBE0-D3(BJ)": -190.1, "r²SCAN-D4": -205.1, "range": "22.9 kJ/mol, 12% of their mean size", "signs": "agree"}, "of_which_zero_point_kJ_mol": -12.7, "reaction_entropy_at_298_K_J_mol_K": 22.6, "ωB97M-V_reaction_free_energy_at_1_bar_kJ_mol": {"100 °C": -190.9, "200 °C": -193.5, "300 °C": -196.3, "400 °C": -199.2}, "paths": [{"whole_spin": "doublet", "tries": 224, "path": "The lowest found. A lower one may exist.", "stages": [{"saddle_between": "the reactants' complex and the products' complex, by descents on the potential, whose saddle is like this one", "imaginary_mode_cm-1": "1245i", "enthalpy_over_the_free_reactants_at_298_K_kJ_mol": {"ωB97M-V": -173.2, "PW6B95-D3(BJ)": -179.1, "PBE0-D3(BJ)": -172.6, "r²SCAN-D4": -201.3, "range": "28.7 kJ/mol, 16% of their mean size", "signs": "agree"}, "of_which_zero_point_kJ_mol": -11.3, "entropy_at_298_K_J_mol_K": -125.5, "parting": ["C–H 1.37 Å, order 0.50"], "forming": ["F–H 1.18 Å, order 0.44"], "other_bonds_between_the_two": ["Ru–F 2.68 Å, order 0.19"], "charge_on_the_first_reactants_atoms_e": 0.31, "spin_on_them": 0.92, "structure_Å": "Ru 0.00 0.00 0.00; C -0.53 -2.82 -3.52; H -0.06 -2.45 -4.45; H -1.49 -2.30 -3.41; H -0.77 -3.88 -3.67; C 0.35 -2.65 -2.29; H -0.44 -2.70 -1.18; H 1.10 -3.44 -2.15; C 0.81 -1.35 -1.92; C 1.77 -1.19 -0.86; H 2.22 -2.08 -0.42; C 2.22 0.08 -0.44; H 3.00 0.15 0.33; C 1.64 1.26 -0.97; H 1.97 2.24 -0.62; C 0.56 1.13 -1.87; H 0.04 2.03 -2.23; C 0.12 -0.15 -2.29; H -0.72 -0.21 -2.98; C -0.13 0.92 1.89; H 0.70 1.55 2.24; C -1.14 1.46 1.02; H -1.09 2.50 0.68; C -2.04 0.50 0.48; H -2.69 0.85 -0.33; C -2.60 -0.61 1.35; H -3.47 -0.21 1.91; H -2.97 -1.41 0.69; C -1.53 -1.17 2.30; H -1.83 -1.04 3.36; H -1.41 -2.24 2.12; C -0.19 -0.48 2.09; H 0.66 -0.94 2.60; F -1.05 -2.46 -0.20"}], "lowest_complexes_found": [{"what": "the reactants' complex", "enthalpy_over_the_free_reactants_at_298_K_kJ_mol": {"ωB97M-V": -240.8, "PW6B95-D3(BJ)": -238.9, "PBE0-D3(BJ)": -231.6, "r²SCAN-D4": -257.9, "range": "26.3 kJ/mol, 11% of their mean size", "signs": "agree"}, "entropy_at_298_K_J_mol_K": -89.3, "parting": ["C–H 1.10 Å, order 0.94"], "forming": ["F–H 4.17 Å, order 0.00"], "other_bonds_between_the_two": ["Ru–F 1.95 Å, order 0.58"], "charge_on_the_first_reactants_atoms_e": 0.38, "spin_on_them": 0.94}]}], "rates": {"°C": [100, 200, 300, 400], "log10_rate_constant_cm3_per_molecule_and_s": {"ωB97M-V": [-9.3, -9.2, -9.2, -9.2], "PW6B95-D3(BJ)": [-9.3, -9.2, -9.2, -9.2], "PBE0-D3(BJ)": [-9.3, -9.2, -9.2, -9.2], "r²SCAN-D4": [-9.3, -9.2, -9.2, -9.2], "range": [0.0, 0.0, 0.0, 0.0]}, "ωB97M-V_log10_chance_per_collision": [0.0, 0.0, 0.0, 0.0], "ωB97M-V_limited_at_300_°C_by": "the reactants' meeting, so this is only a ceiling, and the need to line up can make the real rate far lower", "ωB97M-V_tunnelling_factor_at_the_highest_saddle": [1.0, 1.0, 1.0, 1.0]}, "doubts": ["Some of these results are doubtful; see the notes after them."], "notes_on_the_results": {"doubts": ["Its highest saddle lies below the free reactants in electronic energy, where transition-state theory overstates the rate. No barrier was sought on the way into the complex before it."]}, "run_times": ["search over shapes, conformers and spins, with the learned potential OrbMol-v2, 2 runs (32 to 33 atoms): 214 to 227 s each on 16 vCPUs (AMD EPYC).", "ωB97X-D3(BJ) relaxations and vibrations, and single points in four functionals, in PySCF, 2 runs (32 to 33 atoms): 4,570 to 9,396 s each on 16 vCPUs (AMD EPYC, Intel Xeon).", "ωB97X-D3(BJ) relaxations and vibrations, and single points in four functionals, in PySCF, 2 runs (1 to 2 atoms): 7 to 10 s each on 4 vCPUs (AMD EPYC, Intel Xeon).", "search over shapes, conformers and spins, with the learned potential OrbMol-v2 (2 atoms): 12 s on 4 vCPUs (AMD EPYC).", "search for a reaction's path, with the learned potential OrbMol-v2, 2 runs (34 atoms): 1,527 to 2,546 s each on 16 vCPUs (AMD EPYC, Intel Xeon).", "ωB97X-D3(BJ) saddle search and vibrations, and single points in four functionals, in PySCF (34 atoms): 7,840 s on 16 vCPUs (AMD EPYC).", "ωB97X-D3(BJ) relaxation of a complex, its vibrations, and single points in four functionals, in PySCF (34 atoms): 12,425 s on 16 vCPUs (Intel Xeon)."]}